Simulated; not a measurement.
{"series": "The wires of MoP (WC type) along [10-10]", "what_changes": "the diameter, and with it the cross-section's shape and any surplus element", "about": "These values are gathered from the members' own records, and the series may have further members that aren't given here. A pair of members is compared in the methods that have both. The methods disagree on it if two put it in opposite orders, each by more than any stated margin, and it's otherwise too close to tell if one is within that margin. Signs are counted likewise. A percentage is null where the mean size is within the margin. Agreement between methods doesn't show that they're right.", "quantities": [{"quantity": "the ballistic conductance per area along [10-10], in 1/(fΩ m²)", "methods_and_checks": [{"for": ["0.44 nm, of Mo3P3", "1.20 nm, of Mo22P22", "1.66 nm, of Mo42P42"], "about": "Plane-wave DFT in VASP, for perfect, free-standing cuts through the crystal, relaxed in r²SCAN in their shortest repeat, and scaled to each other method's lattice. Sizes are nominal. The ballistic conductance counts the open channels at 300 K, and isn't a resistivity. It hasn't been checked against measurements."}, {"for": ["0.63 nm, of Mo6P6", "0.81 nm, of Mo10P10", "0.92 nm, of Mo13P13"], "about": "Plane-wave DFT in VASP, for perfect, free-standing cuts through the crystal, relaxed in r²SCAN in their shortest repeat, and scaled to each other method's lattice. PBEsol+SOC has spin–orbit coupling. Sizes are nominal. The ballistic conductance counts the open channels at 300 K, and isn't a resistivity. It hasn't been checked against measurements."}], "members": [{"member": "0.44 nm, of Mo3P3", "note": "An atom moved by 1.0 Å from the ideal cut, so this has partly rebuilt itself, and may no longer have the named faces or the crystal's packing. It has moments in r²SCAN, unlike the bulk in these runs. r²SCAN tends to overestimate a metal's moments, so they may be too large or spurious. In r²SCAN two starts ended in different states of the spins. In PBEsol the conductance changes by over half within 0.1 eV of the chemical potential, so a small error in the levels would move it much.", "r²SCAN": 0.498, "PBEsol": 0.55, "RPBE": 0.494}, {"member": "0.63 nm, of Mo6P6", "note": "An atom moved by 0.6 Å from the ideal cut, so this has partly rebuilt itself, and may no longer have the named faces or the crystal's packing. In PBEsol+SOC it has a gap, so only thermal carriers conduct, and their number is very unsure, as these functionals usually underestimate gaps. The work function is then counted from within that gap.", "r²SCAN": 0.491, "PBEsol": 0.506, "RPBE": 0.493, "PBEsol+SOC": 0.333}, {"member": "0.81 nm, of Mo10P10", "note": "An atom moved by 1.3 Å from the ideal cut, so this has partly rebuilt itself, and may no longer have the named faces or the crystal's packing. In r²SCAN, PBEsol, RPBE and PBEsol+SOC it has a gap, so only thermal carriers conduct, and their number is very unsure, as these functionals usually underestimate gaps. The work function is then counted from within that gap. In r²SCAN two starts ended in different states of the spins. ", "r²SCAN": 0.0635, "PBEsol": 0.0834, "RPBE": 0.0878, "PBEsol+SOC": 0.0816}, {"member": "0.92 nm, of Mo13P13", "note": "It has moments in r²SCAN, unlike the bulk in these runs. r²SCAN tends to overestimate a metal's moments, so they may be too large or spurious. The methods differ by over half on the largest moment, which is part of their spread. In r²SCAN the conductance changes by over half within 0.1 eV of the chemical potential, so a small error in the levels would move it much.", "r²SCAN": 0.162, "PBEsol": 0.383, "RPBE": 0.249, "PBEsol+SOC": 0.367}, {"member": "1.20 nm, of Mo22P22", "note": "It has moments in r²SCAN, unlike the bulk in these runs. r²SCAN tends to overestimate a metal's moments, so they may be too large or spurious. The methods differ by over half on the largest moment, which is part of their spread.", "r²SCAN": 0.204, "PBEsol": 0.223, "RPBE": 0.219}, {"member": "1.66 nm, of Mo42P42", "note": "It has moments in r²SCAN, unlike the bulk in these runs. r²SCAN tends to overestimate a metal's moments, so they may be too large or spurious. The methods differ by over half on the largest moment, which is part of their spread.", "r²SCAN": 0.145, "PBEsol": 0.2, "RPBE": 0.174}], "agreement": {"margin": 0.02, "all methods": {"on_each_member's_sign": {"agree": 6, "disagree": 0}, "on_each_pair's_order": {"agree": 11, "disagree": 2, "too_close_to_tell": 2}}, "PBEsol against r²SCAN": {"on_each_member's_sign": {"agree": 6, "disagree": 0}, "on_each_pair's_order": {"agree": 12, "disagree": 1, "too_close_to_tell": 2}, "mean_difference": 0.0637, "mean_absolute_difference_as_percent_of_the_mean_size": 24.4, "mean_absolute_difference_in_changes_between_members_as_percent_of_their_mean_size": 36.0}, "RPBE against r²SCAN": {"on_each_member's_sign": {"agree": 6, "disagree": 0}, "on_each_pair's_order": {"agree": 12, "disagree": 1, "too_close_to_tell": 2}, "mean_difference": 0.0255, "mean_absolute_difference_as_percent_of_the_mean_size": 10.3, "mean_absolute_difference_in_changes_between_members_as_percent_of_their_mean_size": 16.8}, "PBEsol+SOC against r²SCAN": {"on_each_member's_sign": {"agree": 3, "disagree": 0}, "on_each_pair's_order": {"agree": 2, "disagree": 1}, "mean_difference": 0.0217, "mean_absolute_difference_as_percent_of_the_mean_size": 53.2, "mean_absolute_difference_in_changes_between_members_as_percent_of_their_mean_size": 84.9}}}, {"quantity": "the excess energy over the bulk and any surplus element, for the nominal surface, in J/m²", "methods_and_checks": [{"for": ["0.44 nm, of Mo3P3", "1.20 nm, of Mo22P22", "1.66 nm, of Mo42P42"], "about": "Plane-wave DFT in VASP, for perfect, free-standing cuts through the crystal, relaxed in r²SCAN in their shortest repeat, and scaled to each other method's lattice. Sizes are nominal. The ballistic conductance counts the open channels at 300 K, and isn't a resistivity. It hasn't been checked against measurements."}, {"for": ["0.63 nm, of Mo6P6", "0.81 nm, of Mo10P10", "0.92 nm, of Mo13P13"], "about": "Plane-wave DFT in VASP, for perfect, free-standing cuts through the crystal, relaxed in r²SCAN in their shortest repeat, and scaled to each other method's lattice. PBEsol+SOC has spin–orbit coupling. Sizes are nominal. The ballistic conductance counts the open channels at 300 K, and isn't a resistivity. It hasn't been checked against measurements."}], "members": [{"member": "0.44 nm, of Mo3P3", "note": "An atom moved by 1.0 Å from the ideal cut, so this has partly rebuilt itself, and may no longer have the named faces or the crystal's packing. It has moments in r²SCAN, unlike the bulk in these runs. r²SCAN tends to overestimate a metal's moments, so they may be too large or spurious. In r²SCAN two starts ended in different states of the spins. In PBEsol the conductance changes by over half within 0.1 eV of the chemical potential, so a small error in the levels would move it much.", "r²SCAN": 2.12, "PBEsol": 2.4, "RPBE": 1.77}, {"member": "0.63 nm, of Mo6P6", "note": "An atom moved by 0.6 Å from the ideal cut, so this has partly rebuilt itself, and may no longer have the named faces or the crystal's packing. In PBEsol+SOC it has a gap, so only thermal carriers conduct, and their number is very unsure, as these functionals usually underestimate gaps. The work function is then counted from within that gap.", "r²SCAN": 2.21, "PBEsol": 2.45, "RPBE": 1.85}, {"member": "0.81 nm, of Mo10P10", "note": "An atom moved by 1.3 Å from the ideal cut, so this has partly rebuilt itself, and may no longer have the named faces or the crystal's packing. In r²SCAN, PBEsol, RPBE and PBEsol+SOC it has a gap, so only thermal carriers conduct, and their number is very unsure, as these functionals usually underestimate gaps. The work function is then counted from within that gap. In r²SCAN two starts ended in different states of the spins. ", "r²SCAN": 2.45, "PBEsol": 2.69, "RPBE": 2.08}, {"member": "0.92 nm, of Mo13P13", "note": "It has moments in r²SCAN, unlike the bulk in these runs. r²SCAN tends to overestimate a metal's moments, so they may be too large or spurious. The methods differ by over half on the largest moment, which is part of their spread. In r²SCAN the conductance changes by over half within 0.1 eV of the chemical potential, so a small error in the levels would move it much.", "r²SCAN": 2.63, "PBEsol": 2.82, "RPBE": 2.24}, {"member": "1.20 nm, of Mo22P22", "note": "It has moments in r²SCAN, unlike the bulk in these runs. r²SCAN tends to overestimate a metal's moments, so they may be too large or spurious. The methods differ by over half on the largest moment, which is part of their spread.", "r²SCAN": 2.51, "PBEsol": 2.74, "RPBE": 2.15}, {"member": "1.66 nm, of Mo42P42", "note": "It has moments in r²SCAN, unlike the bulk in these runs. r²SCAN tends to overestimate a metal's moments, so they may be too large or spurious. The methods differ by over half on the largest moment, which is part of their spread.", "r²SCAN": 2.5, "PBEsol": 2.73, "RPBE": 2.14}], "agreement": {"margin": 0.03, "all methods": {"on_each_member's_sign": {"agree": 6, "disagree": 0}, "on_each_pair's_order": {"agree": 14, "disagree": 0, "too_close_to_tell": 1}}, "PBEsol against r²SCAN": {"on_each_member's_sign": {"agree": 6, "disagree": 0}, "on_each_pair's_order": {"agree": 14, "disagree": 0, "too_close_to_tell": 1}, "mean_difference": 0.235, "mean_absolute_difference_as_percent_of_the_mean_size": 9.8, "mean_absolute_difference_in_changes_between_members_as_percent_of_their_mean_size": 14.0}, "RPBE against r²SCAN": {"on_each_member's_sign": {"agree": 6, "disagree": 0}, "on_each_pair's_order": {"agree": 14, "disagree": 0, "too_close_to_tell": 1}, "mean_difference": -0.365, "mean_absolute_difference_as_percent_of_the_mean_size": 15.2, "mean_absolute_difference_in_changes_between_members_as_percent_of_their_mean_size": 6.6}}}]}